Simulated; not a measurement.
{"formula": "YSc3Pd8Sn4", "space_group": "R-3m", "property": "Bader charges", "method": {"name": "r²SCAN, with Bader's analysis of the density", "program": "our DFT code", "known_error": "In our tests on over 100 crystals, our DFT code's and VASP's mean charges of an element differed by 0.01 e in the median, and by about 0.3 e at most, in perchlorates, where our DFT code's match a calculation with all the electrons."}, "notes": ["Sites are numbered by element in the order of the structure's list, and are given only where an element's atoms differ by 0.05 e or more.", "A Bader charge is not an oxidation state: in a salt it's usually smaller, and in an alloy it also counts how the atoms share the space.", "Our own script averages the atoms' charges, and gives any maximum of the density on a bond between two like atoms of a non-metal or metalloid to those atoms.", "Electrons between the atoms, as in an electride, count as an atom's unless the density has a maximum there.", "The values leave out spin–orbit coupling."], "values": {"mean_charges_e": {"Y": 1.73, "Sc": 1.63, "Pd": -0.9, "Sn": 0.14}, "charges_of_unlike_sites_e": {"Pd1": -0.82, "Pd2": -0.89, "Pd3": -0.97, "Pd4": -0.92}, "mean_basin_volumes_Å3": {"Y": 14.5, "Sc": 10.5, "Pd": 20.3, "Sn": 20.0}}, "structure": {"cell": {"a": 4.639, "c": 46.386}, "sites": [["Y", "3a", 0, 0, 0], ["Sc", "3b", 0, 0, 0.5], ["Sc", "6c", 0, 0, 0.2474], ["Pd", "6c", 0, 0, 0.065], ["Pd", "6c", 0, 0, 0.1859], ["Pd", "6c", 0, 0, 0.3051], ["Pd", "6c", 0, 0, 0.4387], ["Sn", "6c", 0, 0, 0.1257], ["Sn", "6c", 0, 0, 0.3768]], "relaxed_in": "r²SCAN", "starting_structure": "a guess, made by putting other elements into another crystal's structure, and relaxing or resizing it with learned potentials"}, "ground_state": {"method": "r²SCAN", "program": "our DFT code", "energy_above_hull_meV_per_atom": 6, "magnetic_order": "none"}, "run_times": {"this_property": ["Our DFT code, r²SCAN single point with Bader charges (16 atoms, 784 k-points): 31 s on 16 vCPUs (AMD EPYC)."]}}